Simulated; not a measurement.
{"series": "Local modes of Si_Hf–N_i in monoclinic HfO₂, by charge", "what_changes": "the charge", "about": "These values are gathered from the members' own records, and the series may have further members that aren't given here. A pair of members is compared in the methods that have both. The methods disagree on it if two put it in opposite orders, each by more than any stated margin, and it's otherwise too close to tell if one is within that margin. Signs are counted likewise. A percentage is null where the mean size is within the margin. Agreement between methods doesn't show that they're right.", "quantities": [{"quantity": "the harmonic wavenumber of the highest local vibrational mode of the defect's light atoms and their neighbours, in cm⁻¹", "methods_and_checks": ["Plane-wave PAW DFT in VASP, by finite displacements, in cells of 64 to 224 sites. Each method relaxes the defect itself, on one fixed lattice. A mode counts as local only outside the host's phonon bands, so a defect with none may still vibrate faster than one whose mode lies in a gap between them. Another method's value is for the mode that is highest in r²SCAN, though it may not be that method's own highest. It's r²SCAN's value times their ratio, which may be from a smaller cell or fewer k-points. A small v is a vacancy. For modes of heavier atoms, r²SCAN passed a check against 45 measured lines in semiconductors, with none in an oxide. It found no mode for one. Its harmonic values of the rest were 2.0% off on average and 9% at worst, and its changes between defects in one host were 8% off, with the right sign in 269 of the 270 that were over 3%. HSE06 was about 2% off, and PBEsol and RPBE 3 to 4% too low."], "members": [{"member": "-1", "note": "In r²SCAN it lies 19% above the host's phonon bands. The light atom with the largest share is N (43%), which is nearest to O at 1.45 Å and Si at 1.76 Å.", "r²SCAN": 976.0, "HSE06": 1045.0, "PBEsol": 974.0, "RPBE": 956.0}, {"member": "+1", "note": "In r²SCAN it lies 24% above the host's phonon bands. The light atom with the largest share is N (54%), which is nearest to O at 1.42 Å and O at 1.49 Å.", "r²SCAN": 1015.0, "HSE06": 1085.0, "PBEsol": 999.0, "RPBE": 987.0}, {"member": "+2", "note": "In r²SCAN it lies 61% above the host's phonon bands. The light atom with the largest share is N (64%), which is nearest to O at 1.31 Å and O at 1.32 Å.", "r²SCAN": 1324.0, "HSE06": 1378.0, "PBEsol": 1295.0, "RPBE": 1292.0}, {"member": "+3", "note": "In r²SCAN it lies 39% above the host's phonon bands. The light atom with the largest share is N (73%), which is nearest to O at 1.36 Å and O at 1.38 Å.", "r²SCAN": 1138.0, "HSE06": 1176.0, "PBEsol": 1104.0, "RPBE": 1094.0}], "agreement": {"margin": 10.0, "all methods": {"on_each_member's_sign": {"agree": 4, "disagree": 0}, "on_each_pair's_order": {"agree": 6, "disagree": 0}}, "HSE06 against r²SCAN": {"on_each_member's_sign": {"agree": 4, "disagree": 0}, "on_each_pair's_order": {"agree": 6, "disagree": 0}, "mean_difference": 57.8, "mean_absolute_difference_as_percent_of_the_mean_size": 5.2, "mean_absolute_difference_in_changes_between_members_as_percent_of_their_mean_size": 9.5}, "PBEsol against r²SCAN": {"on_each_member's_sign": {"agree": 4, "disagree": 0}, "on_each_pair's_order": {"agree": 6, "disagree": 0}, "mean_difference": -20.2, "mean_absolute_difference_as_percent_of_the_mean_size": 1.8, "mean_absolute_difference_in_changes_between_members_as_percent_of_their_mean_size": 9.3}, "RPBE against r²SCAN": {"on_each_member's_sign": {"agree": 4, "disagree": 0}, "on_each_pair's_order": {"agree": 6, "disagree": 0}, "mean_difference": -31.0, "mean_absolute_difference_as_percent_of_the_mean_size": 2.8, "mean_absolute_difference_in_changes_between_members_as_percent_of_their_mean_size": 6.5}}}]}